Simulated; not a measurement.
{"material": "Imma BaAg₂(011) on Pnma GdGaO₃(001)", "family": "metals on semiconductors and insulators", "design": {"substrate": "GdGaO3", "film": "BaAg2", "fit": 1}, "method": "One abrupt interface between two stoichiometric slabs in vacuum, at 0 K, with the film strained to the substrate. Indices are on the axes of each space group's standard setting. Each crystal was relaxed beforehand in r²SCAN+rVV10 in VASP. The learned potential PET-MAD ranked its faces and endings, and with D3 chose the arrangement, and but for magnetic metals and some other magnets set the film's thinning and inner displacements and each slab's far face, which DFT holds as they are. r²SCAN+rVV10 in our DFT code (PAW, 480 eV, dipole correction) relaxed up to 6 Å on each side of the interface, and the same atoms of each slab alone, for up to three pairs of endings. The values are those of the pair with the highest work of separation less the cost of its two cuts, which is the potential's. Band edges are those of the unstrained bulk crystals in HSE06, plus any spin–orbit shift from r²SCAN in VASP, lined up by the atoms' potentials in each slab's middle, and followed to the interface along any field there.", "check_against_measurements": {"summary": "The barriers were compared with published measurements on 249 pairs, whatever face was measured and with a pair's two barriers related by its measured gap, and were 0.45 eV off for electrons and 0.53 for holes (root mean square), with the largest misses on wide gaps. Their differences between two substrates under one metal beat predicting none, though for electrons only narrowly without the gaps of over 5 eV, but those between two metals on one substrate didn't: they were 0.44 eV off against 0.38, though 70% of those measured at 0.2 eV or more had the right sign. The works were compared with those of 62 pairs, mostly from liquid drops on ceramics or glass and then raised by 28% (the median by which the solid metals' calculated surface energies exceed their liquids' measured surface tensions), and were 0.76 J/m² too high on average, most of all on nitrides, SiC and diamond, and their differences were worse than predicting none (1.04 against 0.54 J/m²). The dipole is unchecked. Where two metals' barriers were calculated to differ by 0.65 eV or more, the measured difference was typically a third of that, so a ranking of metals is the calculation's, and may not hold in real contacts. The 25 electron barriers that were calculated at 0.6 eV or less, with 1.5 eV or more for holes, were 0.5 eV too low on average. About a fifth of the library was added after this comparison: most of its magnets, ordered alloys and semimetals, every crystal of over 24 atoms, and those with Pr, Nd or a noble gas. Eleven electron barriers with those metals, seven of them Cr's, were then 0.77 eV off, or 0.43 without Cr on BN, which was 2.2 eV too low. Three more were stopped unfinished.", "properties": {"electron barrier": {"bar": "missed, with an error in a change of substrate of 0.63 eV, against a bar of 0.40 and 1.31 for predicting no change", "least_change_taken_as_resolved": "0.65 eV"}, "hole barrier": {"bar": "missed, with an error in a change of substrate of 0.80 eV, against a bar of 0.40 and 1.71 for predicting no change", "least_change_taken_as_resolved": "0.8 eV"}}, "failed": {"a barrier's change between two metals on one substrate": "an error of 0.44 eV, against a bar of 0.40 and 0.38 for predicting no change", "work of separation": "an error in a change of 1.04 J/m², against a bar of 0.45 and 0.54 for predicting no change"}}, "known_limit": "Against measurements of liquid metals on crystals with a gap, this method's works of separation did worse than predicting no change. They are those of ideal, clean faces, and can be many times the measured ones, above all on diamond, SiC and nitrides. Where our DFT code holds a lanthanide's 4f shell in the core, it uses pslibrary's PAW files with an added f projector. That projector was set by agreement with VASP, so a repeat in VASP isn't wholly independent.", "warnings": ["The 4f electrons of Gd are held in the core, as for a trivalent atom, by pslibrary's PAW files with an added f projector that was set by agreement with VASP.", "Nothing tests whether the two crystals would react, or whether this interface could be grown. Other faces, endings or oxygen contents can give very different values."], "substrate": {"formula": "GdGaO3", "space_group": "Pnma", "lattice_lengths_A": [5.528, 7.578, 5.285], "face": "(001)", "cells_in_the_ending": 1, "outer_planes_before_relaxing": "O₂, O at 0.5 Å, Gd₂Ga₂ at 1.0 Å, O at 1.6 Å", "hse06_gap_eV": 5.82, "r2scan_rvv10_gap_without_spin_orbit_coupling_eV": 4.77, "spin_orbit_coupling_included": true, "bare_ionisation_energy_eV": 7.02, "bare_electron_affinity_eV": 1.19}, "film": {"formula": "BaAg2", "space_group": "Imma", "lattice_lengths_A": [4.95, 7.989, 8.359], "face": "(011)", "cells_in_the_ending": 1, "outer_planes_before_relaxing": "BaAg, Ag at 1.1 Å, Ag at 2.3 Å", "note": "The lattice lengths are the unstrained crystal's, and the bare levels the strained film's.", "bare_work_function_eV": 2.39}, "fit": "3 cells of BaAg₂(011) on 2 of GdGaO₃(001), with [31-1] along [110], in 83.8 Å² and 176 atoms; the film is strained by +2.1% and −4.4% in the plane and +1.0% along its normal", "values": {"electron_barrier_eV": 2.14, "hole_barrier_eV": 3.69, "work_of_separation_J_per_m2": 1.25, "shortest_distance_across_A": 2.5, "interface_dipole_eV": -0.94}, "standard_errors": {}, "definitions": {"electron_barrier_eV": "The substrate's conduction edge less the Fermi level.", "hole_barrier_eV": "The Fermi level less the substrate's valence edge.", "work_of_separation_J_per_m2": "The energy to part the interface into two relaxed slabs, with the film still strained.", "shortest_distance_across_A": "The shortest distance between an atom of the substrate and one of the film.", "interface_dipole_eV": "How far joining raises the film's levels against the substrate's, from where a common vacuum level puts them."}, "search": ["the learned potential PET-MAD, with D3's dispersion, relaxed 32 placings, and has a work of separation of 1.20 J/m² for this one", "GdGaO₃ ends, before relaxing and in one cell of its face, in O₂, O at 0.5 Å, Gd₂Ga₂ at 1.0 Å, O at 1.6 Å", "BaAg₂ ends, before relaxing and in one cell of its face, in BaAg, Ag at 1.1 Å, Ag at 2.3 Å", "the potential has no spin, and was given Y in place of Gd"], "other_endings": [], "bonding": "shortest distance across 2.50 Å (Ba–O, the film's atom first); contacts within 1.17 times their covalent radii and 0.7 Å of both atoms' shortest: Ba–O 7.2 per nm² at 2.50–2.91 Å, Ag–Ga 1.2 per nm² at 2.69 Å, Ag–Gd 3.6 per nm² at 3.29–3.72 Å", "structure": {"cell_A": [[5.528, 7.578, 0.0], [-5.528, 7.578, 0.0], [0.0, 0.0, 43.2]], "symbols": "O O O Gd Ga Ga Gd O O O O O O Gd Ga Ga Gd O O O O O O Gd Ga Ga Gd O O O O O O Gd Ga Ga Gd O O O O O O Gd Ga Ga Gd O O O O O O Gd Ga Ga Gd O O O O O O Gd Ga Ga Gd O O O O O O Gd Ga Ga Gd O O O O O O Gd Ga Ga Gd O O O O O O Gd Ga Ga Gd O O O O O O Gd Ga Ga Gd O O O O O O Gd Ga Ga Gd O O O O O O Gd Ga Ga Gd O O O O O O Gd Ga Ga Gd O O O Ba Ag Ag Ag Ag Ba Ba Ag Ag Ag Ag Ba Ba Ag Ag Ag Ag Ba Ba Ag Ag Ag Ag Ba Ba Ag Ag Ag Ag Ba Ba Ag Ag Ag Ag Ba", "substrate_atoms": 140, "positions_from_the_learned_potential_A": [[1.83, 3.61, 7.09], [-3.7, 7.75, 7.1], [0.12, 5.68, 7.51], [-2.6, 9.48, 7.87], [-5.36, 7.55, 8.0], [0.17, 3.82, 8.0], [2.43, 5.69, 7.9], [-0.31, 9.47, 8.18], [-1.63, 11.75, 8.95], [3.9, 7.19, 8.95], [1.07, 4.14, 9.66], [1.08, 7.22, 9.66], [-2.99, 9.47, 10.01], [-0.37, 13.26, 10.44], [-2.75, 7.57, 10.56], [-2.75, 11.38, 10.56], [0.34, 1.89, 10.67], [2.97, 5.68, 11.12], [-1.12, 10.93, 11.61], [-1.12, 8.02, 11.61], [1.66, 3.4, 12.15], [-3.87, 7.97, 12.15], [0.17, 5.68, 12.67], [-2.42, 9.47, 13.11], [0.0, 0.0, 13.2], [0.0, 3.79, 13.2], [2.42, 5.68, 13.28], [-0.17, 9.47, 13.72], [-1.66, 11.76, 14.24], [3.87, 7.19, 14.24], [1.11, 4.18, 14.79], [1.11, 7.19, 14.79], [-2.93, 9.47, 15.31], [-0.35, 13.26, 15.75], [-2.76, 7.58, 15.84], [2.76, 3.79, 15.84], [0.35, 1.89, 15.93], [2.93, 5.68, 16.37], [-1.11, 10.98, 16.89], [-1.11, 7.97, 16.89], [1.66, 3.4, 17.43], [-3.87, 7.97, 17.43], [0.17, 5.68, 17.95], [-2.42, 9.47, 18.39], [0.0, 0.0, 18.48], [0.0, 3.79, 18.48], [2.42, 5.68, 18.57], [-0.17, 9.47, 19.01], [-1.68, 11.77, 19.49], [3.87, 7.18, 19.52], [1.1, 4.21, 20.09], [1.13, 7.17, 20.08], [-2.96, 9.46, 20.55], [-0.32, 13.27, 21.12], [-2.76, 7.59, 21.15], [-2.76, 11.34, 21.1], [0.38, 1.81, 21.21], [2.98, 5.7, 21.64], [-1.03, 11.07, 21.96], [-0.99, 7.88, 21.87], [1.66, 3.41, 22.72], [-3.85, 8.0, 22.76], [0.27, 5.69, 23.28], [-2.87, 9.51, 24.14], [-5.42, 7.57, 24.18], [-0.12, 3.84, 23.57], [2.51, 5.82, 23.73], [-0.47, 9.44, 24.3], [-1.88, 11.67, 24.63], [3.78, 7.41, 24.76], [1.83, 11.19, 7.09], [1.83, 7.75, 7.1], [0.12, 13.26, 7.51], [2.92, 9.48, 7.87], [0.16, 7.55, 8.0], [0.17, 11.4, 8.0], [-3.1, 5.69, 7.9], [-0.31, 1.9, 8.18], [-1.63, 4.18, 8.95], [-1.62, 7.19, 8.95], [1.07, 11.72, 9.66], [-4.45, 7.22, 9.66], [2.54, 9.47, 10.01], [-0.37, 5.68, 10.44], [2.78, 7.57, 10.56], [-2.75, 3.8, 10.56], [0.34, 9.47, 10.67], [-2.55, 5.68, 11.12], [-1.12, 3.35, 11.61], [4.41, 8.02, 11.61], [1.66, 10.98, 12.15], [1.66, 7.97, 12.15], [0.17, 13.26, 12.67], [3.11, 9.47, 13.11], [-0.0, 7.58, 13.2], [0.0, 11.37, 13.2], [-3.11, 5.68, 13.28], [-0.17, 1.89, 13.72], [-1.66, 4.18, 14.24], [-1.66, 7.19, 14.24], [1.11, 11.76, 14.79], [-4.42, 7.19, 14.79], [2.6, 9.47, 15.31], [-0.35, 5.68, 15.75], [2.76, 7.58, 15.84], [2.76, 11.37, 15.84], [0.35, 9.47, 15.93], [-2.6, 5.68, 16.37], [-1.11, 3.4, 16.89], [4.42, 7.97, 16.89], [1.66, 10.98, 17.43], [1.66, 7.97, 17.43], [0.17, 13.26, 17.95], [3.11, 9.47, 18.39], [-0.0, 7.58, 18.48], [0.0, 11.37, 18.48], [-3.11, 5.68, 18.57], [-0.17, 1.89, 19.01], [-1.69, 4.21, 19.53], [-1.69, 7.14, 19.49], [1.1, 11.79, 20.11], [-4.43, 7.17, 20.13], [2.55, 9.47, 20.6], [-0.37, 5.7, 20.93], [2.79, 7.59, 21.07], [2.74, 11.38, 21.13], [0.35, 9.51, 21.15], [-2.56, 5.65, 21.75], [-1.11, 3.31, 22.04], [4.41, 7.97, 22.16], [1.61, 10.89, 22.82], [1.61, 7.95, 22.87], [0.24, 13.16, 23.48], [3.21, 9.4, 23.57], [-0.23, 7.64, 23.53], [-0.24, 11.24, 23.66], [-3.03, 5.6, 23.91], [0.06, 2.05, 24.3], [-1.74, 3.95, 24.63], [-1.75, 7.25, 24.6], [-2.65, 10.43, 36.11], [0.68, 10.43, 35.64], [-0.34, 12.96, 35.01], [2.72, 5.38, 33.68], [1.69, 2.86, 32.74], [-0.52, 10.43, 32.57], [2.66, 5.37, 30.23], [0.45, 12.97, 30.12], [-0.62, 10.48, 29.11], [-3.12, 10.25, 27.73], [1.38, 5.34, 27.16], [-0.91, 13.05, 26.6], [2.88, 7.9, 36.11], [-4.85, 7.9, 35.64], [-0.34, 2.85, 35.01], [2.72, 10.44, 33.68], [1.69, 7.91, 32.74], [5.01, 7.91, 32.57], [2.65, 10.43, 30.21], [0.46, 2.86, 30.11], [4.97, 7.89, 29.14], [2.43, 7.92, 27.88], [1.48, 10.5, 27.01], [-0.76, 2.75, 26.71], [-2.65, 5.38, 36.11], [0.68, 5.38, 35.64], [-0.34, 7.9, 35.01], [-2.81, 7.91, 33.68], [-3.83, 5.38, 32.74], [-0.52, 5.38, 32.57], [-2.88, 7.92, 30.19], [0.44, 7.91, 30.16], [-0.64, 5.38, 29.17], [-3.15, 5.44, 27.87], [-4.04, 7.77, 26.58], [-0.71, 7.97, 26.76]], "relaxed_positions_A": [[1.83, 3.61, 7.09], [-3.7, 7.75, 7.1], [0.12, 5.68, 7.51], [-2.6, 9.48, 7.87], [-5.36, 7.55, 8.0], [0.17, 3.82, 8.0], [2.43, 5.69, 7.9], [-0.31, 9.47, 8.18], [-1.63, 11.75, 8.95], [3.9, 7.19, 8.95], [1.07, 4.14, 9.66], [1.08, 7.22, 9.66], [-2.99, 9.47, 10.01], [-0.37, 13.26, 10.44], [-2.75, 7.57, 10.56], [-2.75, 11.38, 10.56], [0.34, 1.89, 10.67], [2.97, 5.68, 11.12], [-1.12, 10.93, 11.61], [-1.12, 8.02, 11.61], [1.66, 3.4, 12.15], [-3.87, 7.97, 12.15], [0.17, 5.68, 12.67], [-2.42, 9.47, 13.11], [0.0, 0.0, 13.2], [0.0, 3.79, 13.2], [2.42, 5.68, 13.28], [-0.17, 9.47, 13.72], [-1.66, 11.76, 14.24], [3.87, 7.19, 14.24], [1.11, 4.18, 14.79], [1.11, 7.19, 14.79], [-2.93, 9.47, 15.31], [-0.35, 13.26, 15.75], [-2.76, 7.58, 15.84], [2.76, 3.79, 15.84], [0.35, 1.89, 15.93], [2.93, 5.68, 16.37], [-1.11, 10.98, 16.89], [-1.11, 7.97, 16.89], [1.66, 3.4, 17.43], [-3.87, 7.97, 17.43], [0.17, 5.68, 17.95], [-2.42, 9.47, 18.39], [0.0, 0.0, 18.48], [0.0, 3.79, 18.48], [2.42, 5.68, 18.57], [-0.17, 9.47, 19.01], [-1.66, 11.76, 19.5], [3.88, 7.21, 19.51], [1.12, 4.19, 20.07], [1.13, 7.19, 20.07], [-2.93, 9.47, 20.58], [-0.3, 13.29, 21.17], [-2.76, 7.6, 21.16], [-2.76, 11.33, 21.11], [0.38, 1.81, 21.25], [2.94, 5.7, 21.6], [-1.06, 11.08, 22.01], [-1.01, 7.84, 21.93], [1.65, 3.44, 22.74], [-3.85, 7.97, 22.74], [0.27, 5.7, 23.36], [-2.88, 9.49, 24.17], [-5.41, 7.58, 24.4], [-0.12, 3.86, 23.62], [2.56, 5.81, 23.74], [-0.4, 9.43, 24.33], [-1.88, 11.63, 24.7], [3.76, 7.45, 24.83], [1.83, 11.19, 7.09], [1.83, 7.75, 7.1], [0.12, 13.26, 7.51], [2.92, 9.48, 7.87], [0.16, 7.55, 8.0], [0.17, 11.4, 8.0], [-3.1, 5.69, 7.9], [-0.31, 1.9, 8.18], [-1.63, 4.18, 8.95], [-1.62, 7.19, 8.95], [1.07, 11.72, 9.66], [-4.45, 7.22, 9.66], [2.54, 9.47, 10.01], [-0.37, 5.68, 10.44], [2.78, 7.57, 10.56], [-2.75, 3.8, 10.56], [0.34, 9.47, 10.67], [-2.55, 5.68, 11.12], [-1.12, 3.35, 11.61], [4.41, 8.02, 11.61], [1.66, 10.98, 12.15], [1.66, 7.97, 12.15], [0.17, 13.26, 12.67], [3.11, 9.47, 13.11], [0.0, 7.58, 13.2], [0.0, 11.37, 13.2], [-3.11, 5.68, 13.28], [-0.17, 1.89, 13.72], [-1.66, 4.18, 14.24], [-1.66, 7.19, 14.24], [1.11, 11.76, 14.79], [-4.42, 7.19, 14.79], [2.6, 9.47, 15.31], [-0.35, 5.68, 15.75], [2.76, 7.58, 15.84], [2.76, 11.37, 15.84], [0.35, 9.47, 15.93], [-2.6, 5.68, 16.37], [-1.11, 3.4, 16.89], [4.42, 7.97, 16.89], [1.66, 10.98, 17.43], [1.66, 7.97, 17.43], [0.17, 13.26, 17.95], [3.11, 9.47, 18.39], [0.0, 7.58, 18.48], [0.0, 11.37, 18.48], [-3.11, 5.68, 18.57], [-0.17, 1.89, 19.01], [-1.67, 4.19, 19.53], [-1.67, 7.16, 19.5], [1.11, 11.78, 20.1], [-4.42, 7.19, 20.1], [2.56, 9.48, 20.63], [-0.36, 5.69, 20.98], [2.79, 7.59, 21.07], [2.73, 11.38, 21.13], [0.34, 9.5, 21.18], [-2.6, 5.66, 21.73], [-1.11, 3.37, 22.07], [4.36, 7.95, 22.15], [1.6, 10.93, 22.82], [1.59, 7.95, 22.85], [0.16, 13.14, 23.54], [3.2, 9.4, 23.58], [-0.23, 7.64, 23.58], [-0.25, 11.23, 23.7], [-3.07, 5.61, 23.92], [0.08, 2.07, 24.34], [-1.73, 3.95, 24.67], [-1.76, 7.29, 24.64], [-2.66, 10.43, 36.14], [0.66, 10.43, 35.68], [-0.35, 12.96, 35.04], [2.71, 5.39, 33.71], [1.68, 2.86, 32.77], [-0.53, 10.44, 32.61], [2.67, 5.4, 30.23], [0.49, 12.97, 30.14], [-0.63, 10.48, 29.17], [-3.15, 10.26, 27.8], [1.35, 5.31, 27.18], [-0.94, 12.99, 26.66], [2.87, 7.91, 36.14], [-4.86, 7.91, 35.68], [-0.35, 2.86, 35.04], [2.71, 10.44, 33.71], [1.68, 7.91, 32.77], [5.0, 7.91, 32.61], [2.67, 10.41, 30.19], [0.5, 2.86, 30.13], [5.01, 7.89, 29.14], [2.42, 7.9, 27.91], [1.41, 10.47, 27.1], [-0.82, 2.76, 26.75], [-2.66, 5.38, 36.14], [0.66, 5.38, 35.68], [-0.35, 7.91, 35.04], [-2.82, 7.91, 33.71], [-3.84, 5.39, 32.77], [-0.53, 5.38, 32.61], [-2.85, 7.91, 30.19], [0.48, 7.91, 30.16], [-0.63, 5.37, 29.2], [-3.17, 5.41, 27.91], [-4.07, 7.78, 26.72], [-0.74, 7.95, 26.82]], "largest_force_eV_per_A": 0.039}, "run_times": ["structure search with the learned potential PET-MAD and D3 (176 atoms): 433 s on 16 vCPUs (AMD EPYC).", "r²SCAN+rVV10 potentials and edges of a bulk crystal in our DFT code (20 atoms): 6 s on 16 vCPUs (AMD EPYC).", "HSE06 band edges of a bulk crystal in our DFT code (20 atoms): 21 s on 60 vCPUs (AMD EPYC).", "r²SCAN+rVV10 relaxation of a slab in our DFT code, 3 runs (36 to 176 atoms): 163 to 3,690 s each on 16 vCPUs (AMD EPYC, Intel Xeon).", "r²SCAN+rVV10 single point of a slab in our DFT code (176 atoms): 845 s on 60 vCPUs (AMD EPYC).", "r²SCAN+rVV10 single point of a slab in our DFT code, 2 runs (36 to 140 atoms): 169 to 489 s each on 16 vCPUs (AMD EPYC, Intel Xeon)."]}